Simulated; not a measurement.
{"formula": "V3PtBe8", "space_group": "P3m1", "property": "orbital make-up of the electronic states", "method": {"name": "r²SCAN, with Löwdin's projections of the states", "program": "our DFT code", "known_error": "In our tests on 61 crystals, our DFT code and VASP agreed within 0.05 eV on a centre and 1 point on a share nine times in ten, but another choice of orbitals often changes a share by 10 to 60% of itself, and typically moves a centre by 0.1 eV, or by 0.3 for an early metal's d and 0.7 for a metal's p."}, "notes": ["Our DFT code projects the states on free atoms' orbitals, made orthogonal by Löwdin's method, and our own script averages over energy, so counts and shares are approximate.", "A shell's centre is the mean energy of the middle 80% of its filled states, over all its element's atoms, and its marks are the means around their 10% and 90% points. Its count includes its share of the bonds, so a formally empty shell has one too.", "Energies are from the Fermi level, and states are counted down to −12 eV, or −17 for V 3d. A shell may have gaps between its marks, so its centre is a mean and needn't be a level. Weight in a distant band can pull a mark far out, and the centre too.", "Densities of states are of both spins, and are converged to about 5%, except beside narrow peaks and in dips. Those at the Fermi level are averaged over about 0.1 eV, so beside a steep edge they take in its tail.", "The rest of the states lies in shells that aren't named, such as most elements' outer s, or in no orbital, as between the atoms. Most metals' empty p shells aren't projected on, so their neighbours' counts and shares take in part of that weight.", "These states are calculated without spin–orbit coupling, which would split Pt 5d.", "The remaining notes are on the crystal's structure and ground state.", "r²SCAN can give a metal moments that are too large, or that the real one lacks, and can choose the wrong order."], "structure": {"cell": {"a": 4.344, "c": 7.15}, "sites": [["V", "1a", 0, 0, 0], ["V", "1a", 0, 0, 0.3639], ["V", "1b", "1/3", "2/3", 0.4897], ["Pt", "1b", "1/3", "2/3", 0.8606], ["Be", "1c", "2/3", "1/3", 0.4358], ["Be", "1c", "2/3", "1/3", 0.9325], ["Be", "3d", 0.4981, 0.5019, 0.183], ["Be", "3d", 0.836, 0.164, 0.68]], "relaxed_in": "r²SCAN", "starting_structure": "a guess, made by putting other elements into another crystal's structure, and relaxing or resizing it with learned potentials"}, "values": {"filled_shells": {"V 3d": {"electrons_per_atom": 3.8, "centre_eV": -1.45, "lower_mark_eV": -4.2, "upper_mark_eV": -0.3}, "Pt 5d": {"electrons_per_atom": 8.7, "centre_eV": -4.85, "lower_mark_eV": -6.3, "upper_mark_eV": -2.6}}, "states_at_the_fermi_level_per_eV_per_atom": 0.34, "mean_states_per_eV_per_atom_in_ranges_from_the_fermi_level": {"−1.5 to 0 eV": 0.57, "−0.3 to 0 eV": 0.48, "0 to 0.3 eV": 0.3, "0 to 1.5 eV": 0.36}, "shares_at_the_fermi_level_percent": {"V 3d": 66, "Pt 5d": 7, "the rest": 27}, "states_at_the_fermi_level_per_eV_per_atom_of_its_element": {"V 3d": 0.89, "Pt 5d": 0.27}}, "ground_state": {"method": "r²SCAN", "program": "our DFT code", "energy_above_hull_meV_per_atom": 0, "magnetic_order": "ferrimagnetic"}, "notes_on_the_results": {"notes": ["Within 1.5 eV of the Fermi level the density of states, per eV and atom and averaged over about 0.1 eV, is highest (0.78) at −0.65 eV. Within 1.5 eV of the Fermi level it is lowest (0.25) at +0.40 eV."]}, "run_times": {"this_property": ["Our DFT code, r²SCAN single point with density of states (12 atoms, 500 k-points, 2,916-point k-mesh for the density of states, spin-polarised): 86 s on 16 vCPUs (Intel Xeon)."]}}